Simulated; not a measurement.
{"formula": "RbAc2I7", "space_group": "Cmmm", "property": "orbital make-up of the electronic states", "method": {"name": "r²SCAN+rVV10, with Löwdin's projections of the states", "program": "our DFT code", "known_error": "In our tests on 61 crystals, our DFT code and VASP agreed within 0.05 eV on a centre and 1 point on a share nine times in ten, but another choice of orbitals often changes a share by 10 to 60% of itself, and typically moves a centre by 0.1 eV, or by 0.3 for an early metal's d and 0.7 for a metal's p."}, "notes": ["Our DFT code projects the states on free atoms' orbitals, made orthogonal by Löwdin's method, and our own script averages over energy, so counts and shares are approximate.", "A shell's centre is the mean energy of the middle 80% of its filled states, over all its element's atoms, and its marks are the means around their 10% and 90% points. Its count includes its share of the bonds, so a formally empty shell has one too.", "Energies are from the valence-band top, and states are counted down to −12 eV, or −17 for Rb 4p, Ac 6d and I 5p. A shell may have gaps between its marks, so its centre is a mean and needn't be a level. Weight in a distant band can pull a mark far out, and the centre too.", "The shares of the highest filled and the lowest empty state are means over any states that are degenerate with them. Those within 0.3 eV can differ, since a flatter band nearby can outweigh that state.", "The rest of the states lies in shells that aren't named, such as most elements' outer s, or in no orbital, as between the atoms. Most metals' empty p shells aren't projected on, so their neighbours' counts and shares take in part of that weight.", "The d shell of Ac is wide enough to take in part of the neighbours' states, so its weight in the filled states can be too high.", "The f shell of Ac is empty in the free atom, so its count is mixed in from other states, and its weight in the filled states depends much on the projection.", "These states are calculated without spin–orbit coupling, which would split I 5p and Rb 4p.", "The remaining notes are on the crystal's structure and ground state.", "The gap of a halide in r²SCAN+rVV10 is typically 25 to 35% too narrow, by our tests.", "With spin–orbit coupling a gap in r²SCAN+rVV10 is usually too narrow, so it needn't be nearer the real one than the gap without."], "structure": {"cell": {"a": 10.284, "b": 16.276, "c": 6.406}, "sites": [["Rb", "2a", 0, 0, 0], ["Ac", "4j", 0, 0.2998, 0.5], ["I", "2c", 0.5, 0, 0.5], ["I", "4i", 0, 0.2721, 0], ["I", "8q", 0.1888, 0.1328, 0.5]], "relaxed_in": "r²SCAN+rVV10", "starting_structure": "a guess, made by putting other elements into a known structure and scaling its cell"}, "values": {"filled_shells": {"Rb 4p": {"electrons_per_atom": 6.0, "centre_eV": -11.14, "lower_mark_eV": -11.2, "upper_mark_eV": -11.1}, "Ac 6d": {"electrons_per_atom": 1.8, "centre_eV": null, "lower_mark_eV": null, "upper_mark_eV": -1.2}, "Ac 5f": {"electrons_per_atom": 0.5, "centre_eV": -2.31, "lower_mark_eV": -10.5, "upper_mark_eV": -0.8}, "I 5p": {"electrons_per_atom": 5.3, "centre_eV": -1.66, "lower_mark_eV": -2.8, "upper_mark_eV": -0.7}}, "shares_within_0.3_eV_of_the_valence_band_top_percent": {"I 5p": 93, "Ac 6d": 3, "Ac 5f": 2, "the rest": 2}, "shares_within_0.3_eV_of_the_conduction_band_bottom_percent": {"Ac 6d": 88, "I 5p": 3, "Ac 5f": 1, "the rest": 8}, "shares_of_the_highest_filled_state_percent": {"I 5p": 95, "Ac 6d": 2, "Ac 5f": 1, "the rest": 2}, "shares_of_the_lowest_empty_state_percent": {"Ac 6d": 89, "I 5p": 3, "the rest": 7}}, "ground_state": {"method": "r²SCAN+rVV10", "program": "our DFT code", "energy_above_hull_meV_per_atom": 131, "magnetic_order": "none"}, "notes_on_the_results": {"notes": ["Part of Ac 6d lies far down, among the s bands, which pull its lower mark down to −11.7 eV, and can pull its centre too, which comes out at −3.38 eV, so neither is given as a value.", "The highest energy at which Rb 4p holds most of the states is −11.07 eV, and the next band begins 7.50 eV above that."]}, "run_times": {"this_property": ["Our DFT code, r²SCAN+rVV10 single point with density of states (10 atoms, 36 k-points, 441-point k-mesh for the density of states): 43 s on 16 vCPUs (Intel Xeon)."]}}